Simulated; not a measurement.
{"series": "Adsorption of APTES on Si(100)", "what_changes": "how the surface is ended", "about": "These values are gathered from the members' own records, and the series may have further members that aren't given here. A pair of members is compared in the methods that have both. The methods disagree on it if two put it in opposite orders, each by more than any stated margin, and it's otherwise too close to tell if one is within that margin. Signs are counted likewise. A percentage is null where the mean size is within the margin. Agreement between methods doesn't show that they're right.", "quantities": [{"quantity": "adsorption energy, in eV", "methods_and_checks": ["Plane-wave PAW DFT, with one adsorbate in a periodic slab's cell. A learned potential proposed the poses, r²SCAN+rVV10 relaxed the best, and the other functionals took its lowest structure, which they relaxed again on metals and left as it was elsewhere, so another form may be lower in them. Each value is for the lowest structure found in which the adsorbate stays whole, counted from the clean slab and the free adsorbate, and is negative for binding. A member that reacted in every start, or in effect in its lowest structure, is missing. Reactions weren't searched for and no barrier was calculated, so a member with no remark on a lower product may be only metastable too. Members can also differ in their cell, as each one's coverage shows, and unlike surfaces in their slab's thickness and in how fully they're ended."], "members": [{"member": "Si(100)-(2×1), with one Cl on each dimer atom", "note": "0.4 per nm²; N bonded to the surface's Si at 1.96 Å, hydrogen-bonded; its class is unchecked against measurements", "r²SCAN+rVV10": -0.93, "rev-vdW-DF2": -0.86, "RPBE-D3": -0.62, "HSE06-D3": -0.95, "ωB97M-V": -1.1}, {"member": "Si(100)-(2×1), with one H on each dimer atom", "note": "0.4 per nm²; no bond to the surface; its class is unchecked against measurements", "r²SCAN+rVV10": -0.64, "rev-vdW-DF2": -0.6, "RPBE-D3": -0.61, "HSE06-D3": -0.71, "ωB97M-V": -0.76}, {"member": "Si(100)-(2×1), with one OH and one H on each dimer, and every OH on the same side of the row", "note": "0.4 per nm²; hydrogen-bonded; counted from a metastable form of the clean slab; its class is unchecked against measurements", "r²SCAN+rVV10": -1.4, "rev-vdW-DF2": -1.34, "RPBE-D3": -1.28, "HSE06-D3": -1.41, "ωB97M-V": -1.36}], "agreement": {"margin": 0.05, "all methods": {"on_each_member's_sign": {"agree": 3, "disagree": 0}, "on_each_pair's_order": {"agree": 2, "disagree": 0, "too_close_to_tell": 1}}, "rev-vdW-DF2 against r²SCAN+rVV10": {"on_each_member's_sign": {"agree": 3, "disagree": 0}, "on_each_pair's_order": {"agree": 3, "disagree": 0}, "mean_difference": 0.0567, "mean_absolute_difference_as_percent_of_the_mean_size": 5.7, "mean_absolute_difference_in_changes_between_members_as_percent_of_their_mean_size": 3.9}, "RPBE-D3 against r²SCAN+rVV10": {"on_each_member's_sign": {"agree": 3, "disagree": 0}, "on_each_pair's_order": {"agree": 2, "disagree": 0, "too_close_to_tell": 1}, "mean_difference": 0.153, "mean_absolute_difference_as_percent_of_the_mean_size": 15.5, "mean_absolute_difference_in_changes_between_members_as_percent_of_their_mean_size": 36.8}, "HSE06-D3 against r²SCAN+rVV10": {"on_each_member's_sign": {"agree": 3, "disagree": 0}, "on_each_pair's_order": {"agree": 3, "disagree": 0}, "mean_difference": -0.0333, "mean_absolute_difference_as_percent_of_the_mean_size": 3.4, "mean_absolute_difference_in_changes_between_members_as_percent_of_their_mean_size": 7.9}, "ωB97M-V against r²SCAN+rVV10": {"on_each_member's_sign": {"agree": 3, "disagree": 0}, "on_each_pair's_order": {"agree": 3, "disagree": 0}, "mean_difference": -0.0833, "mean_absolute_difference_as_percent_of_the_mean_size": 11.1, "mean_absolute_difference_in_changes_between_members_as_percent_of_their_mean_size": 27.6}}}]}